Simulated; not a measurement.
{"material": "amorphous As₂₈Si₁₆Se₅₆", "family": "chalcogenide glasses", "design": {"Ge": 0, "As": 28, "Sb": 0, "Si": 16, "Ga": 0, "chalcogens": {"Se": 100}}, "nominal_atomic_percent": {"As": 28, "Si": 16, "Se": 56.0}, "method": "One small cell of this glass, which a learned potential quenched from the melt. r²SCAN-D3 in the DFT code relaxed the atoms without spin, in a cell whose volume the potential had set, and HSE06 was run on the result. A gap lies between a cell's highest filled and lowest empty levels at Γ. The gap without tail states leaves about four orbitals per hundred atoms out of each band. The formation energy is from the elements' crystals, with no correction. The quench is many orders of magnitude faster than any real melt's, and the glass has no hydrogen or pores, so a deposited film may be denser or lighter. This composition may crystallise or unmix when it is really melted. In tests r²SCAN-D3 lowered the potential's resting cells by 20 to 75 meV/atom, so the potential's structures are approximate.", "check_against_measurements": "None of these values has been checked against measurements.", "atoms_in_the_cell": {"As": 22, "Se": 45, "Si": 13}, "shows_crystalline_order": false, "formation_energy_ev_per_atom": -0.191, "r2scan_gap_ev": 1.144, "r2scan_gap_without_tail_states_ev": 2.03, "hse06_gap_ev": 1.597, "hse06_gap_without_tail_states_ev": 2.565, "relaxation": {"converged": true, "steps": 13, "energy_change_ev": -1.728, "largest_force_left_ev_per_angstrom": 0.052}, "structure_from_the_learned_potential": {"cubic_cell_side_angstrom": 13.653, "positions_angstrom": {"As": [[5.888, 13.142, 11.467], [5.062, 6.721, 10.19], [12.172, 11.079, 8.878], [7.445, 11.326, 3.287], [8.902, 11.892, 5.268], [7.729, 1.032, 2.948], [11.821, 10.056, 12.124], [9.912, 2.791, 5.955], [4.651, 11.971, 0.949], [10.425, 3.558, 3.609], [7.417, 3.081, 6.022], [6.916, 12.44, 13.618], [1.857, 7.666, 2.307], [4.128, 5.724, 6.884], [2.565, 7.558, 7.648], [5.538, 7.708, 12.41], [7.232, 4.242, 9.935], [13.154, 11.786, 11.057], [6.794, 9.512, 11.265], [3.977, 2.374, 12.941], [4.777, 9.645, 1.959], [4.854, 10.998, 10.764]], "Se": [[10.078, 4.845, 7.212], [2.894, 7.757, 10.189], [7.015, 4.104, 12.333], [5.567, 2.522, 9.528], [7.754, 12.902, 9.984], [5.965, 13.206, 3.663], [2.615, 4.26, 8.056], [12.136, 1.879, 3.172], [6.751, 3.092, 3.707], [13.034, 1.834, 12.957], [11.021, 12.457, 12.234], [3.862, 6.506, 3.057], [6.584, 8.332, 9.168], [7.019, 1.118, 0.626], [2.014, 3.676, 4.327], [12.132, 5.172, 4.197], [9.001, 7.247, 4.373], [2.548, 9.935, 2.792], [8.349, 10.098, 6.811], [0.287, 9.415, 8.656], [11.664, 7.571, 1.066], [1.076, 7.112, 5.511], [2.359, 7.691, 13.558], [10.749, 10.688, 4.233], [9.327, 7.076, 11.781], [2.697, 1.939, 1.298], [3.032, 4.362, 11.834], [7.897, 6.496, 1.337], [5.861, 9.762, 4.121], [9.062, 2.666, 9.58], [0.244, 1.684, 7.016], [13.407, 5.88, 11.763], [3.631, 9.614, 7.006], [2.165, 12.589, 8.94], [0.652, 4.752, 1.357], [10.723, 4.274, 0.175], [7.229, 0.748, 6.71], [0.955, 11.814, 5.721], [3.597, 0.971, 6.183], [3.603, 10.742, 12.774], [2.689, 0.748, 11.64], [11.574, 8.03, 6.664], [10.686, 9.599, 10.057], [0.63, 12.489, 0.689], [10.964, 0.201, 2.006]], "Si": [[1.592, 5.59, 13.095], [7.392, 1.259, 8.939], [12.32, 13.53, 0.19], [7.402, 6.31, 12.754], [9.891, 6.404, 0.25], [10.677, 6.268, 5.557], [12.539, 5.643, 0.196], [2.777, 5.758, 4.914], [1.76, 10.78, 7.595], [2.171, 2.751, 6.402], [1.365, 0.838, 13.476], [1.706, 13.596, 6.934], [9.886, 9.022, 5.516]]}}, "structure_relaxed_by_dft": {"cubic_cell_side_angstrom": 13.653, "positions_angstrom": {"As": [[5.722, 13.296, 11.816], [5.189, 6.932, 10.071], [11.799, 11.288, 8.609], [7.795, 11.073, 3.247], [9.539, 11.386, 5.004], [7.865, 0.961, 3.132], [11.332, 10.343, 11.926], [10.134, 2.204, 6.027], [4.763, 12.197, 1.439], [10.634, 2.936, 3.681], [7.739, 2.818, 6.246], [6.906, 12.567, 0.217], [1.797, 7.894, 2.199], [4.068, 6.117, 6.609], [2.337, 7.642, 7.524], [5.298, 7.829, 12.404], [7.389, 4.263, 10.309], [12.938, 11.813, 10.743], [6.633, 9.731, 11.54], [3.898, 2.554, 12.68], [4.965, 9.752, 1.966], [4.64, 11.205, 11.199]], "Se": [[10.717, 4.082, 7.388], [2.96, 7.727, 9.868], [7.006, 4.334, 12.687], [5.652, 2.702, 9.631], [7.459, 12.847, 10.22], [6.377, 12.913, 3.946], [2.822, 4.431, 7.809], [12.132, 1.04, 3.409], [6.699, 2.813, 4.087], [12.822, 2.026, 13.047], [10.919, 12.796, 11.93], [3.786, 6.581, 2.66], [6.615, 8.762, 9.338], [7.116, 1.239, 0.834], [2.62, 3.667, 4.129], [12.314, 4.64, 4.116], [9.036, 6.461, 4.819], [2.755, 10.042, 2.828], [8.817, 9.847, 6.721], [13.617, 9.643, 8.638], [11.726, 7.661, 0.915], [0.807, 6.984, 4.833], [1.934, 8.039, 13.33], [10.964, 9.723, 3.967], [9.211, 7.156, 11.763], [2.722, 1.845, 1.032], [3.433, 4.909, 12.26], [7.886, 7.003, 1.373], [6.264, 9.488, 4.084], [9.076, 2.508, 10.166], [0.332, 2.026, 6.88], [13.303, 5.624, 11.671], [3.288, 9.764, 6.826], [1.954, 12.699, 8.83], [0.659, 4.917, 1.288], [10.542, 4.43, 0.326], [7.342, 0.586, 7.116], [0.562, 12.095, 5.69], [3.574, 0.918, 6.127], [3.467, 11.11, 13.242], [2.335, 1.341, 11.266], [11.755, 7.399, 6.814], [10.238, 9.921, 9.83], [0.543, 12.571, 0.263], [10.828, 13.448, 1.875]], "Si": [[1.503, 5.85, 13.009], [7.39, 1.261, 9.279], [12.207, 13.634, 0.08], [7.25, 6.61, 12.846], [9.832, 6.611, 0.268], [10.967, 5.57, 5.718], [12.475, 5.609, 0.151], [2.704, 5.912, 4.595], [1.466, 10.934, 7.455], [2.372, 2.872, 6.208], [1.234, 1.012, 13.216], [1.572, 0.13, 6.853], [10.107, 8.339, 5.572]]}}, "run_times": ["a learned potential's quench at 0.5 K/ps in LAMMPS, 4 melts to a run, 4 runs (400 atoms): 5,694 to 7,908 s each on 4 vCPUs (AMD EPYC).", "a learned potential's quench of 6 small cells in LAMMPS (80 atoms): 277 s on 4 vCPUs (AMD EPYC).", "r²SCAN-D3 relaxation, 6 runs (78 to 80 atoms): 200 to 448 s each on 16 vCPUs (AMD EPYC).", "r²SCAN-D3 single point, 6 runs (78 to 80 atoms): 15 to 22 s each on 16 vCPUs (AMD EPYC, Intel Xeon).", "HSE06 single point, 6 runs (78 to 80 atoms): 26 to 45 s each on 16 vCPUs (AMD EPYC)."]}